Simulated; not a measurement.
{"material": "Pnma YF₃(010) on P2₁2₁2₁ Ag₂SiO₃(011)", "family": "junctions of semiconductors and insulators", "design": {"substrate": "Ag2SiO3", "film": "YF3", "fit": 1}, "method": "One abrupt interface between two stoichiometric slabs in vacuum, at 0 K, with the film strained to the substrate. Indices are on the axes of each space group's standard setting. Each crystal was relaxed beforehand in r²SCAN+rVV10 in VASP. The learned potential PET-MAD ranked its faces and endings, and with D3 chose the arrangement, and but for magnetic metals and some other magnets set the film's thinning and inner displacements and each slab's far face, which DFT holds as they are. r²SCAN+rVV10 in our DFT code (PAW, 480 eV, dipole correction) relaxed up to 6 Å on each side of the interface, and the same atoms of each slab alone, for up to three pairs of endings. The values are those of the pair with the highest work of separation less the cost of its two cuts, which is the potential's less what the bare slabs gain in DFT. Band edges are those of the unstrained bulk crystals in HSE06, plus any spin–orbit shift from r²SCAN in VASP, lined up by the atoms' potentials in each slab's middle, and followed to the interface along any field there.", "check_against_measurements": {"summary": "The valence offsets were compared with published measurements on 103 pairs, whatever face was measured, and the conduction offsets on 40, many of them derived from measured gaps. They were 0.91 and 0.93 eV off (root mean square). Half of the valence offsets were within 0.38 eV, but 19 missed by over 1 eV, and the worst by 3.9 eV. Sorted afterwards, those with a face that is said to be made neutral by a partly filled plane, or with a warning of a field, did no better than predicting no change, and those with a gap of over 6 eV were about 1.2 eV off. The work and the dipole are unchecked. About a fifth of the library was added after this comparison: most of its magnets, ordered alloys and semimetals, every crystal of over 24 atoms, and those with Pr, Nd or a noble gas.", "properties": {"valence offset": {"bar": "missed, with a mean error in a change of 0.92 eV, against a bar of 0.35 and 1.76 for predicting no change", "least_change_taken_as_resolved": "0.95 eV"}, "conduction offset": {"bar": "missed, with a mean error in a change of 0.70 eV, against a bar of 0.35 and 1.42 for predicting no change", "least_change_taken_as_resolved": "0.95 eV"}}}, "warnings": ["Nothing tests how far the two crystals would react in time, or whether this interface could be grown. Other faces, endings or oxygen contents can give very different values."], "caution": "Some of these results are doubtful; see the notes after them.", "substrate": {"formula": "Ag2SiO3", "space_group": "P2_12_12_1", "lattice_lengths_A": [4.551, 6.998, 9.953], "face": "(011)", "cells_in_the_ending": 1, "outer_planes_before_relaxing": "Ag, Ag at 0.4 Å, O₂ at 1.0 Å, AgO at 1.3 Å (the cut goes through a plane of Ag₂, and leaves it partly filled, with Ag)", "on_the_relaxed_bare_face": "each element's outermost atom lies at a depth of 0.0 Å for Ag, 0.3 Å for O and 1.1 Å for Si", "hse06_gap_eV": 2.02, "r2scan_rvv10_gap_without_spin_orbit_coupling_eV": 0.99, "spin_orbit_coupling_included": true, "bare_ionisation_energy_eV": 6.21, "bare_electron_affinity_eV": 4.19}, "film": {"formula": "YF3", "space_group": "Pnma", "lattice_lengths_A": [6.37, 6.835, 4.34], "face": "(010)", "cells_in_the_ending": 1, "outer_planes_before_relaxing": "F₂, Y₂F₂ at 1.3 Å, F₂ at 2.6 Å", "on_the_relaxed_bare_face": "each element's outermost atom lies at a depth of 0.0 Å for F and 1.3 Å for Y", "note": "The lattice lengths are the unstrained crystal's, and the bare levels the strained film's.", "hse06_gap_eV": 10.31, "r2scan_rvv10_gap_without_spin_orbit_coupling_eV": 8.72, "spin_orbit_coupling_included": true, "bare_ionisation_energy_eV": 10.89, "bare_electron_affinity_eV": 0.58}, "fit": "2 cells of YF₃(010) on 1 of Ag₂SiO₃(011), with [001] along [100], in 55.4 Å² and 192 atoms; the film is strained by +4.9% and −4.5% in the plane and +0.6% along its normal", "values": {"valence_offset_eV": -3.6, "conduction_offset_eV": 4.69, "work_of_separation_J_per_m2": 0.83, "shortest_distance_across_A": 2.26, "interface_dipole_eV": 1.08, "alignment": "straddling (type I), with the lower conduction edge in Ag₂SiO₃ and the higher valence edge in Ag₂SiO₃"}, "standard_errors": {}, "definitions": {"valence_offset_eV": "The film's valence edge less the substrate's.", "conduction_offset_eV": "The film's conduction edge less the substrate's.", "work_of_separation_J_per_m2": "The energy to part the interface into two relaxed slabs, with the film still strained.", "shortest_distance_across_A": "The shortest distance between an atom of the substrate and one of the film.", "interface_dipole_eV": "How far joining raises the film's levels against the substrate's, from where a common vacuum level puts them."}, "search": ["the learned potential PET-MAD, with D3's dispersion, relaxed 48 placings of 3 pairs of endings, and has a work of separation of 0.86 J/m² for this one", "Ag₂SiO₃ ends, before relaxing and in one cell of its face, in Ag, Ag at 0.4 Å, O₂ at 1.0 Å, AgO at 1.3 Å (the cut goes through a plane of Ag₂, and leaves it partly filled, with Ag)", "YF₃ ends, before relaxing and in one cell of its face, in F₂, Y₂F₂ at 1.3 Å, F₂ at 2.6 Å"], "other_endings": ["in the same DFT with Ag₂SiO₃ ending in Ag, Ag at 0.4 Å, O₂ at 1.4 Å, AgO at 1.7 Å (the cut goes through a plane of Ag₂, and leaves it partly filled, with Ag), which ranks 0.28 J/m² behind: valence offset −4.46 eV, conduction offset +3.83 eV, dipole +0.95 eV and work of separation 0.57 J/m², with a bare ionisation energy of 5.48 eV for Ag₂SiO₃ and Y–O nearest across (its joined cell's furthest atom, of O, moved 1.12 Å)", "in the same DFT with Ag₂SiO₃ ending in Ag, Ag at 0.4 Å, O₂ at 1.4 Å, AgO at 1.7 Å (the cut goes through a plane of Ag₂, and leaves it partly filled, with Ag), which ranks 0.45 J/m² behind: valence offset −5.50 eV, conduction offset +2.79 eV, dipole −0.10 eV and work of separation 0.38 J/m², with a bare ionisation energy of 5.49 eV for Ag₂SiO₃ and F–Ag nearest across (its joined cell's furthest atom, of Ag, moved 0.72 Å)"], "bonding": "shortest distance across 2.26 Å (F–Ag, the film's atom first); contacts within 1.17 times their covalent radii and 0.7 Å of both atoms' shortest: F–Ag 1.8 per nm² at 2.26 Å, Y–O 3.6 per nm² at 2.38–2.42 Å", "structure": {"cell_A": [[4.551, 0.0, 0.0], [0.0, 12.166, 0.0], [0.0, 0.0, 56.0]], "symbols": "Ag Ag O O O Ag Si Ag O O Si O O Si O O Ag Si Ag O O O Ag Ag Ag Ag O O O Ag Si Ag O O Si O O Si O O Ag Si Ag O O O Ag Ag Ag Ag O O O Ag Si Ag O O Si O O Si O O Ag Si Ag O O O Ag Ag Ag Ag O O O Ag Si Ag O O Si O O Si O O Ag Si Ag O O O Ag Ag F F Y Y F F F F F F Y Y F F F F F F Y Y F F F F F F Y Y F F F F F F Y Y F F F F F F Y Y F F F F F F Y Y F F F F F F Y Y F F F F F F Y Y F F F F F F Y Y F F F F F F Y Y F F F F F F Y Y F F F F", "substrate_atoms": 96, "positions_from_the_learned_potential_A": [[0.29, 8.11, 6.7], [4.37, 3.55, 6.73], [4.25, 0.27, 6.96], [0.98, 10.03, 7.03], [0.19, 6.08, 7.07], [2.68, 1.46, 7.52], [0.28, 11.23, 7.83], [2.41, 8.59, 8.21], [1.28, 2.84, 8.34], [3.0, 4.78, 8.33], [4.19, 5.88, 8.56], [1.41, 11.86, 8.9], [3.71, 10.57, 8.89], [1.9, 4.03, 9.27], [0.74, 5.16, 9.56], [3.62, 7.14, 9.41], [4.43, 1.77, 9.73], [2.54, 11.18, 9.88], [0.46, 8.57, 10.34], [2.54, 3.5, 10.63], [3.2, 0.21, 10.76], [1.94, 10.04, 10.84], [2.4, 6.65, 11.36], [1.83, 1.54, 11.79], [4.1, 4.4, 11.79], [0.1, 11.48, 12.17], [4.14, 8.02, 12.64], [0.93, 5.72, 12.89], [0.41, 2.53, 13.05], [2.72, 9.54, 13.13], [0.23, 6.97, 13.66], [2.18, 4.15, 13.95], [1.35, 11.02, 14.0], [3.18, 0.79, 14.01], [4.32, 1.92, 14.39], [1.38, 7.71, 14.6], [3.65, 6.38, 14.71], [2.04, 0.0, 14.92], [0.9, 1.13, 15.3], [3.62, 3.07, 15.3], [4.45, 9.94, 15.36], [2.51, 7.12, 15.64], [0.45, 4.55, 16.17], [2.69, 11.56, 16.25], [3.2, 8.37, 16.41], [1.86, 6.07, 16.67], [2.37, 2.6, 17.14], [1.83, 9.69, 17.51], [4.1, 0.38, 17.52], [0.1, 7.46, 17.89], [4.14, 3.99, 18.36], [0.93, 1.69, 18.61], [0.41, 10.67, 18.78], [2.72, 5.52, 18.86], [0.23, 2.94, 19.39], [2.18, 0.12, 19.67], [1.35, 6.99, 19.72], [3.18, 8.93, 19.73], [4.32, 10.06, 20.11], [1.38, 3.68, 20.32], [3.65, 2.35, 20.43], [2.04, 8.15, 20.64], [0.9, 9.27, 21.02], [3.62, 11.21, 21.03], [4.45, 5.91, 21.08], [2.51, 3.09, 21.37], [0.45, 0.52, 21.9], [2.69, 7.54, 21.98], [3.2, 4.35, 22.14], [1.86, 2.04, 22.39], [2.37, 10.75, 22.86], [1.83, 5.66, 23.24], [4.1, 8.52, 23.24], [0.09, 3.46, 23.72], [4.11, 0.11, 24.23], [0.84, 9.93, 24.26], [4.49, 6.26, 24.11], [2.59, 1.62, 24.68], [0.16, 11.12, 25.16], [2.08, 8.32, 25.11], [1.28, 3.14, 25.72], [3.33, 4.68, 25.93], [4.23, 6.01, 25.67], [1.32, 11.68, 26.18], [3.56, 10.39, 26.09], [1.9, 4.33, 26.65], [1.07, 5.73, 26.47], [3.57, 7.33, 26.38], [4.5, 1.68, 26.7], [2.52, 11.1, 27.19], [0.41, 8.77, 27.29], [1.99, 4.06, 28.23], [3.32, 0.15, 27.84], [1.97, 10.0, 28.23], [2.4, 7.1, 28.23], [2.25, 1.93, 28.2], [2.3, 4.02, 49.29], [3.16, 7.06, 49.3], [3.58, 2.72, 48.02], [1.89, 5.76, 48.02], [4.43, 4.82, 48.12], [1.04, 7.86, 48.12], [3.22, 7.0, 46.69], [2.25, 3.96, 46.69], [4.51, 2.93, 45.87], [0.96, 5.97, 45.87], [4.1, 7.21, 44.56], [1.37, 4.17, 44.56], [3.41, 5.1, 44.54], [2.06, 2.06, 44.54], [0.99, 5.99, 43.26], [4.48, 2.95, 43.26], [2.21, 3.96, 42.4], [3.27, 7.0, 42.4], [3.64, 2.74, 41.11], [1.83, 5.78, 41.11], [4.33, 4.85, 41.11], [1.14, 7.89, 41.11], [3.27, 7.0, 39.82], [2.21, 3.96, 39.82], [4.48, 2.95, 38.97], [0.99, 5.99, 38.97], [4.1, 7.21, 37.67], [1.37, 4.16, 37.67], [3.42, 5.1, 37.67], [2.05, 2.06, 37.67], [0.99, 5.99, 36.38], [4.48, 2.95, 36.38], [2.21, 3.96, 35.53], [3.27, 7.0, 35.53], [3.66, 2.76, 34.22], [1.83, 5.75, 34.23], [4.33, 4.86, 34.24], [1.12, 7.86, 34.21], [3.24, 7.03, 32.96], [2.27, 3.98, 32.91], [4.55, 3.01, 32.03], [0.98, 5.91, 32.03], [4.16, 7.27, 30.97], [1.31, 4.21, 30.51], [3.28, 5.22, 30.61], [2.13, 2.12, 30.75], [0.72, 6.14, 29.42], [4.49, 2.77, 29.45], [2.3, 10.1, 49.29], [3.16, 0.98, 49.3], [3.58, 8.8, 48.02], [1.89, 11.84, 48.02], [4.43, 10.9, 48.12], [1.04, 1.77, 48.12], [3.22, 0.92, 46.69], [2.25, 10.04, 46.69], [4.51, 9.01, 45.87], [0.96, 12.06, 45.87], [4.1, 1.13, 44.56], [1.37, 10.25, 44.56], [3.41, 11.19, 44.54], [2.06, 8.14, 44.54], [0.99, 12.07, 43.26], [4.48, 9.03, 43.26], [2.21, 10.04, 42.4], [3.27, 0.92, 42.4], [3.64, 8.83, 41.11], [1.83, 11.87, 41.11], [4.33, 10.93, 41.11], [1.14, 1.8, 41.11], [3.27, 0.92, 39.82], [2.21, 10.04, 39.82], [4.48, 9.03, 38.97], [0.99, 12.07, 38.97], [4.1, 1.12, 37.67], [1.37, 10.25, 37.67], [3.42, 11.19, 37.67], [2.05, 8.14, 37.67], [0.99, 12.07, 36.38], [4.48, 9.03, 36.38], [2.21, 10.04, 35.53], [3.27, 0.92, 35.53], [3.67, 8.85, 34.26], [1.84, 11.85, 34.22], [4.34, 10.95, 34.25], [1.14, 1.8, 34.19], [3.28, 0.93, 32.94], [2.29, 10.04, 32.9], [0.04, 9.1, 32.11], [1.01, 12.02, 32.06], [4.15, 1.12, 30.86], [1.39, 10.29, 30.55], [3.42, 11.19, 30.68], [2.08, 8.09, 30.65], [0.99, 0.03, 29.54], [4.39, 8.92, 29.57]], "relaxed_positions_A": [[0.29, 8.11, 6.7], [4.37, 3.55, 6.73], [4.25, 0.27, 6.96], [0.98, 10.03, 7.03], [0.19, 6.08, 7.07], [2.68, 1.46, 7.52], [0.28, 11.23, 7.83], [2.41, 8.59, 8.21], [1.28, 2.84, 8.34], [3.0, 4.78, 8.33], [4.19, 5.88, 8.56], [1.41, 11.86, 8.9], [3.71, 10.57, 8.89], [1.9, 4.03, 9.27], [0.74, 5.16, 9.56], [3.62, 7.14, 9.41], [4.43, 1.77, 9.73], [2.54, 11.18, 9.88], [0.46, 8.57, 10.34], [2.54, 3.5, 10.63], [3.2, 0.21, 10.76], [1.94, 10.04, 10.84], [2.4, 6.65, 11.36], [1.83, 1.54, 11.79], [4.1, 4.4, 11.79], [0.1, 11.48, 12.17], [4.14, 8.02, 12.64], [0.93, 5.72, 12.89], [0.41, 2.53, 13.05], [2.72, 9.54, 13.13], [0.23, 6.97, 13.66], [2.18, 4.15, 13.95], [1.35, 11.02, 14.0], [3.18, 0.79, 14.01], [4.32, 1.92, 14.39], [1.38, 7.71, 14.6], [3.65, 6.38, 14.71], [2.04, 0.0, 14.92], [0.9, 1.13, 15.3], [3.62, 3.07, 15.3], [4.45, 9.94, 15.36], [2.51, 7.12, 15.64], [0.45, 4.55, 16.17], [2.69, 11.56, 16.25], [3.2, 8.37, 16.41], [1.86, 6.07, 16.67], [2.37, 2.6, 17.14], [1.83, 9.69, 17.51], [4.1, 0.38, 17.52], [0.1, 7.46, 17.89], [4.14, 3.99, 18.36], [0.93, 1.69, 18.61], [0.41, 10.67, 18.78], [2.72, 5.52, 18.86], [0.23, 2.94, 19.39], [2.18, 0.12, 19.67], [1.35, 6.99, 19.72], [3.18, 8.93, 19.73], [4.32, 10.06, 20.11], [1.38, 3.68, 20.32], [3.65, 2.35, 20.43], [2.04, 8.15, 20.64], [0.9, 9.27, 21.02], [3.62, 11.21, 21.03], [4.45, 5.91, 21.08], [2.51, 3.09, 21.37], [0.45, 0.52, 21.9], [2.69, 7.54, 21.98], [3.2, 4.35, 22.14], [1.86, 2.04, 22.39], [2.37, 10.75, 22.86], [1.83, 5.66, 23.24], [4.1, 8.52, 23.24], [0.08, 3.46, 23.72], [4.11, 0.11, 24.22], [0.84, 9.94, 24.25], [4.49, 6.27, 24.11], [2.58, 1.62, 24.67], [0.15, 11.12, 25.15], [2.06, 8.31, 25.1], [1.26, 3.14, 25.71], [3.32, 4.69, 25.92], [4.22, 6.02, 25.67], [1.3, 11.68, 26.18], [3.54, 10.4, 26.08], [1.89, 4.33, 26.65], [1.06, 5.73, 26.48], [3.56, 7.34, 26.37], [4.49, 1.68, 26.69], [2.51, 11.11, 27.18], [0.39, 8.78, 27.29], [1.99, 4.05, 28.23], [3.32, 0.15, 27.85], [1.97, 10.0, 28.22], [2.38, 7.12, 28.22], [2.25, 1.93, 28.2], [2.3, 4.02, 49.27], [3.16, 7.07, 49.27], [3.58, 2.72, 48.0], [1.89, 5.76, 47.99], [4.43, 4.82, 48.09], [1.04, 7.86, 48.09], [3.22, 7.0, 46.66], [2.26, 3.96, 46.66], [4.51, 2.93, 45.84], [0.96, 5.98, 45.84], [4.1, 7.21, 44.53], [1.37, 4.17, 44.53], [3.41, 5.11, 44.52], [2.06, 2.06, 44.51], [0.99, 5.99, 43.23], [4.48, 2.95, 43.23], [2.21, 3.96, 42.37], [3.27, 7.0, 42.37], [3.65, 2.74, 41.08], [1.83, 5.79, 41.08], [4.33, 4.85, 41.08], [1.14, 7.89, 41.08], [3.27, 7.0, 39.79], [2.21, 3.96, 39.79], [4.48, 2.95, 38.94], [0.99, 5.99, 38.94], [4.1, 7.21, 37.64], [1.37, 4.16, 37.65], [3.42, 5.1, 37.64], [2.05, 2.06, 37.64], [0.99, 5.99, 36.35], [4.48, 2.95, 36.35], [2.21, 3.96, 35.5], [3.27, 7.0, 35.5], [3.66, 2.76, 34.19], [1.83, 5.75, 34.21], [4.34, 4.86, 34.22], [1.12, 7.85, 34.2], [3.23, 7.03, 32.94], [2.27, 3.98, 32.89], [4.55, 3.0, 32.02], [0.97, 5.91, 32.03], [4.16, 7.27, 30.95], [1.32, 4.21, 30.51], [3.28, 5.22, 30.6], [2.13, 2.12, 30.75], [0.73, 6.14, 29.42], [4.48, 2.78, 29.46], [2.3, 10.1, 49.27], [3.16, 0.98, 49.27], [3.58, 8.8, 48.0], [1.89, 11.84, 47.99], [4.43, 10.9, 48.09], [1.04, 1.78, 48.09], [3.22, 0.92, 46.66], [2.26, 10.04, 46.66], [4.51, 9.02, 45.84], [0.96, 12.06, 45.84], [4.1, 1.13, 44.53], [1.37, 10.25, 44.53], [3.41, 11.19, 44.52], [2.06, 8.15, 44.51], [0.99, 12.07, 43.23], [4.48, 9.03, 43.23], [2.21, 10.04, 42.37], [3.27, 0.92, 42.37], [3.65, 8.83, 41.08], [1.83, 11.87, 41.08], [4.33, 10.93, 41.08], [1.14, 1.81, 41.08], [3.27, 0.92, 39.79], [2.21, 10.04, 39.79], [4.48, 9.03, 38.94], [0.99, 12.07, 38.94], [4.1, 1.13, 37.64], [1.37, 10.25, 37.65], [3.42, 11.19, 37.64], [2.05, 8.14, 37.64], [0.99, 12.07, 36.35], [4.48, 9.03, 36.35], [2.21, 10.04, 35.5], [3.27, 0.92, 35.5], [3.67, 8.85, 34.23], [1.84, 11.85, 34.2], [4.35, 10.95, 34.24], [1.14, 1.79, 34.18], [3.28, 0.93, 32.92], [2.29, 10.04, 32.88], [0.05, 9.09, 32.1], [1.01, 12.02, 32.06], [4.16, 1.12, 30.85], [1.4, 10.29, 30.55], [3.42, 11.19, 30.67], [2.08, 8.09, 30.64], [1.0, 0.04, 29.54], [4.39, 8.94, 29.58]], "largest_force_eV_per_A": 0.037}, "notes_on_the_results": {"warnings": ["Ag₂SiO₃'s bare levels, and so the dipole, are those of its partly filled plane, and may be far from a real surface's. So may the line-up, where the crystals hardly bond."]}, "run_times": ["structure search with the learned potential PET-MAD and D3 (192 atoms): 644 s on 16 vCPUs (Intel Xeon).", "r²SCAN+rVV10 potentials and edges of a bulk crystal in our DFT code, 2 runs (16 to 24 atoms): 5 to 16 s each on 16 vCPUs (AMD EPYC).", "HSE06 band edges of a bulk crystal in our DFT code (24 atoms): 9 s on 60 vCPUs (AMD EPYC).", "HSE06 band edges of a bulk crystal in our DFT code (16 atoms): 9 s on 16 vCPUs (Intel Xeon).", "r²SCAN+rVV10 relaxation of a slab in our DFT code, 7 runs (96 to 192 atoms): 110 to 1,500 s each on 16 vCPUs (Intel Xeon).", "r²SCAN+rVV10 single point of a slab in our DFT code, 7 runs (96 to 192 atoms): 65 to 430 s each on 16 vCPUs (Intel Xeon)."]}